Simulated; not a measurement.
{"series": "Selective deposition: each precursor on a layer of aniline on bare Ru(0001)", "what_changes": "the precursor", "about": "These values are gathered from the members' own records, and the series may have further members that aren't given here. A pair of members is compared in the methods that have both. The methods disagree on it if two put it in opposite orders, each by more than any stated margin, and it's otherwise too close to tell if one is within that margin. Signs are counted likewise. A percentage is null where the mean size is within the margin. Agreement between methods doesn't show that they're right.", "quantities": [{"quantity": "the whole precursor's adsorption energy on the full layer, in eV", "methods_and_checks": ["Plane-wave PAW DFT on slabs in the DFT code. Learned potentials proposed the structures, r²SCAN+rVV10 converged them, and any other method is a single point on those. Energies have no zero-point terms. Each member has the fastest of its searched reactions, by transition-state theory at 250 °C and 10 Pa, so the sort can change along the series. A product can fall back until its by-product leaves, or until a further step uses it up, which is assumed to take a second. An H atom that splits off an arriving molecule on a metal is assumed not to return. The layer is one packing in a small periodic cell, on an ideal slab, and a missing molecule repeats in every cell. A real layer has a range of gaps, and boundaries and dirt, and can spread aside to make room. A co-reactant can also change it, as by hydrolysing a silane's remaining ligands. So these numbers don't say whether a real film grows. No barrier in a layer has been checked against a measurement. Forty cases on layers were searched again, from another seed and with twice the effort. In r²SCAN+rVV10, 76 bound states moved by 0.06 eV on average (5% of the binding), and three were lower by 0.2 to 0.9 eV. 126 reactions' tops moved by 0.15 eV (13% of their mean distance from the gas's level): 12 were lower by 0.2 to 1.3 eV, and 14 higher by 0.2 to 1.0. So the fastest rate at 250 °C moved over a hundredfold on 17 of 75 faces. Both searches share their potentials and their rules for sites, and can miss the same path. These are calculated steps on ideal slabs, and no forecast of whether or where a film grows, even where the methods agree. A rule that we built on such steps called 22 of 50 published cases of selective deposition rightly (44%), where always saying “no selectivity” gets 25."], "members": [{"member": "Al(iBu)₃ [triisobutylaluminium]", "r²SCAN+rVV10": -1.98, "rev-vdW-DF2": -1.67, "optB88-vdW": -1.99}, {"member": "AlCl₃ [aluminium trichloride]", "r²SCAN+rVV10": -2.71, "rev-vdW-DF2": -2.47, "optB88-vdW": -2.46}, {"member": "AlH₃(NMe₃) [trihydrido(trimethylamine)aluminium]", "r²SCAN+rVV10": -3.78, "rev-vdW-DF2": -3.23, "optB88-vdW": -3.09}, {"member": "AlMe₂(OiPr) [isopropoxodimethylaluminium]", "r²SCAN+rVV10": -2.05, "rev-vdW-DF2": -1.65, "optB88-vdW": -1.85}, {"member": "AlMe₃ [trimethylaluminium]", "r²SCAN+rVV10": -1.56, "rev-vdW-DF2": -1.31, "optB88-vdW": -1.47}, {"member": "CCTBA [dicobalt hexacarbonyl tert-butylacetylene]", "r²SCAN+rVV10": -1.17, "rev-vdW-DF2": -0.96, "optB88-vdW": -1.29}, {"member": "Co(CO)₃(NO) [tricarbonyl(nitrosyl)cobalt]", "r²SCAN+rVV10": -4.29, "rev-vdW-DF2": -3.84, "optB88-vdW": -3.76}, {"member": "Co(iPr-amd)₂ [bis(N,N'-diisopropylacetamidinato)cobalt]", "r²SCAN+rVV10": -1.09, "rev-vdW-DF2": -0.83, "optB88-vdW": -1.27}, {"member": "CoCp(CO)₂ [dicarbonyl(cyclopentadienyl)cobalt]", "r²SCAN+rVV10": -3.33, "rev-vdW-DF2": -2.85, "optB88-vdW": -2.62}, {"member": "CoCp₂ [bis(cyclopentadienyl)cobalt]", "r²SCAN+rVV10": -1.0, "rev-vdW-DF2": -0.96, "optB88-vdW": -1.13}, {"member": "Cu(hfac)₂ [bis(hexafluoroacetylacetonato)copper]", "r²SCAN+rVV10": -2.24, "rev-vdW-DF2": -1.96}, {"member": "Hf(MeCp)₂Me(OMe) [methoxo(methyl)bis(methylcyclopentadienyl)hafnium]", "r²SCAN+rVV10": -1.11, "rev-vdW-DF2": -0.9, "optB88-vdW": -1.2}, {"member": "Hf(MeCp)₂Me₂ [dimethylbis(methylcyclopentadienyl)hafnium]", "r²SCAN+rVV10": -1.04, "rev-vdW-DF2": -0.83, "optB88-vdW": -1.12}, {"member": "Hf(NEtMe)₄ [tetrakis(ethylmethylamido)hafnium]", "r²SCAN+rVV10": -1.2, "rev-vdW-DF2": -1.01, "optB88-vdW": -1.37}, {"member": "Hf(NMe₂)₄ [tetrakis(dimethylamido)hafnium]", "r²SCAN+rVV10": -1.15, "rev-vdW-DF2": -0.88, "optB88-vdW": -1.19}, {"member": "Hf(OiPr)₄ [tetraisopropoxohafnium]", "r²SCAN+rVV10": -2.11, "rev-vdW-DF2": -1.6, "optB88-vdW": -2.01}, {"member": "HfCl₄ [hafnium tetrachloride]", "r²SCAN+rVV10": -3.33, "rev-vdW-DF2": -2.81, "optB88-vdW": -2.8}, {"member": "HfCp(NMe₂)₃ [(cyclopentadienyl)tris(dimethylamido)hafnium]", "r²SCAN+rVV10": -1.16, "rev-vdW-DF2": -0.94, "optB88-vdW": -1.23}, {"member": "HfCp(OMe)₃ [(cyclopentadienyl)trimethoxohafnium]", "r²SCAN+rVV10": -1.18, "rev-vdW-DF2": -0.8, "optB88-vdW": -1.05}, {"member": "HfCpCl₃ [trichloro(cyclopentadienyl)hafnium]", "r²SCAN+rVV10": -2.57, "rev-vdW-DF2": -2.15, "optB88-vdW": -2.17}, {"member": "HfCp₂Cl₂ [dichlorobis(cyclopentadienyl)hafnium]", "r²SCAN+rVV10": -1.05, "rev-vdW-DF2": -0.82, "optB88-vdW": -1.05}, {"member": "HfCp₂Me₂ [bis(cyclopentadienyl)dimethylhafnium]", "r²SCAN+rVV10": -0.94, "rev-vdW-DF2": -0.72, "optB88-vdW": -0.93}, {"member": "HfI₄ [hafnium tetraiodide]", "r²SCAN+rVV10": -1.99, "rev-vdW-DF2": -1.67, "optB88-vdW": -1.8}, {"member": "MoCl₅ [molybdenum pentachloride]", "r²SCAN+rVV10": -4.34, "rev-vdW-DF2": -3.86, "optB88-vdW": -4.08}, {"member": "MoO₂Cl₂ [dichlorodioxomolybdenum]", "r²SCAN+rVV10": -3.25, "rev-vdW-DF2": -2.72, "optB88-vdW": -2.75}, {"member": "NiCp₂ [bis(cyclopentadienyl)nickel]", "r²SCAN+rVV10": -0.89, "rev-vdW-DF2": -0.75, "optB88-vdW": -0.95}, {"member": "Rh(acac)₃ [tris(acetylacetonato)rhodium]", "r²SCAN+rVV10": -1.03, "rev-vdW-DF2": -0.83, "optB88-vdW": -1.17}, {"member": "Ru(EtCp)(NC₄H₄) [(ethylcyclopentadienyl)(pyrrolyl)ruthenium]", "r²SCAN+rVV10": -1.78, "rev-vdW-DF2": -1.54, "optB88-vdW": -1.72}, {"member": "Ru(EtCp)(dmpd) [(2,4-dimethylpentadienyl)(ethylcyclopentadienyl)ruthenium]", "r²SCAN+rVV10": -1.09, "rev-vdW-DF2": -0.9, "optB88-vdW": -1.14}, {"member": "Ru(EtCp)₂ [bis(ethylcyclopentadienyl)ruthenium]", "r²SCAN+rVV10": -1.04, "rev-vdW-DF2": -0.87, "optB88-vdW": -1.16}, {"member": "Ru(PhEt)(Et-chd) [(1-ethyl-1,4-cyclohexadiene)(ethylbenzene)ruthenium]", "r²SCAN+rVV10": -1.15, "rev-vdW-DF2": -0.94, "optB88-vdW": -1.25}, {"member": "Ru(acac)₂(CO)₂ [bis(acetylacetonato)dicarbonylruthenium]", "r²SCAN+rVV10": -2.62, "rev-vdW-DF2": -1.95, "optB88-vdW": -2.05}, {"member": "Ru(acac)₃ [tris(acetylacetonato)ruthenium]", "note": "It binds more strongly beyond a barrier to its entry.", "r²SCAN+rVV10": -1.06, "rev-vdW-DF2": -0.88, "optB88-vdW": -1.26}, {"member": "Ru(chd)(CO)₃ [tricarbonyl(1,3-cyclohexadiene)ruthenium]", "r²SCAN+rVV10": -0.92, "rev-vdW-DF2": -0.74, "optB88-vdW": -0.96}, {"member": "Ru(cymene)(chd) [(1,3-cyclohexadiene)(p-cymene)ruthenium]", "r²SCAN+rVV10": -1.2, "rev-vdW-DF2": -0.99, "optB88-vdW": -1.31}, {"member": "Ru(dmbd)(CO)₃ [tricarbonyl(2,3-dimethylbutadiene)ruthenium]", "note": "It binds more strongly beyond a barrier to its entry.", "r²SCAN+rVV10": -0.89, "rev-vdW-DF2": -0.71, "optB88-vdW": -0.94}, {"member": "Ru(dmpd)₂ [bis(2,4-dimethylpentadienyl)ruthenium]", "r²SCAN+rVV10": -1.11, "rev-vdW-DF2": -0.91, "optB88-vdW": -1.17}, {"member": "Ru(tmm)(CO)₃ [tricarbonyl(trimethylenemethane)ruthenium]", "r²SCAN+rVV10": -3.82, "rev-vdW-DF2": -3.33, "optB88-vdW": -3.19}, {"member": "RuCpEt(CO)₂ [dicarbonyl(cyclopentadienyl)(ethyl)ruthenium]", "r²SCAN+rVV10": -1.94, "rev-vdW-DF2": -1.49, "optB88-vdW": -1.44}, {"member": "RuCp₂ [bis(cyclopentadienyl)ruthenium]", "r²SCAN+rVV10": -0.93, "rev-vdW-DF2": -0.76, "optB88-vdW": -0.97}, {"member": "RuO₄ [ruthenium tetroxide]", "r²SCAN+rVV10": -4.75, "rev-vdW-DF2": -4.12, "optB88-vdW": -4.22}, {"member": "Si(NCO)₄ [tetrakis(isocyanato)silane]", "r²SCAN+rVV10": -1.77, "rev-vdW-DF2": -1.49, "optB88-vdW": -1.7}, {"member": "Si(OH)(OtBu)₃ [tris(tert-butoxy)(hydroxy)silane]", "r²SCAN+rVV10": -1.57, "rev-vdW-DF2": -1.37, "optB88-vdW": -1.72}, {"member": "SiH(NMe₂)₃ [tris(dimethylamino)silane]", "r²SCAN+rVV10": -0.98, "rev-vdW-DF2": -0.79, "optB88-vdW": -1.05}, {"member": "SiH₂(NEt₂)₂ [bis(diethylamino)silane]", "rev-vdW-DF2": -1.91, "optB88-vdW": -1.94}, {"member": "SiH₃(NiPr₂) [(diisopropylamino)silane]", "r²SCAN+rVV10": -3.36, "rev-vdW-DF2": -2.81, "optB88-vdW": -2.66}, {"member": "Ta(NMe₂)₅ [pentakis(dimethylamido)tantalum]", "r²SCAN+rVV10": -1.14, "rev-vdW-DF2": -0.91, "optB88-vdW": -1.23}, {"member": "Ta(NtBu)(NMe₂)₃ [(tert-butylimido)tris(dimethylamido)tantalum]", "r²SCAN+rVV10": -1.15, "rev-vdW-DF2": -0.94, "optB88-vdW": -1.27}, {"member": "TaCl₅ [tantalum pentachloride]", "r²SCAN+rVV10": -2.68, "rev-vdW-DF2": -2.21, "optB88-vdW": -2.36}, {"member": "Ti(NMe₂)₄ [tetrakis(dimethylamido)titanium]", "r²SCAN+rVV10": -0.98, "rev-vdW-DF2": -0.81, "optB88-vdW": -1.1}, {"member": "TiBr₄ [titanium tetrabromide]", "r²SCAN+rVV10": -1.58, "rev-vdW-DF2": -1.29, "optB88-vdW": -1.42}, {"member": "TiCl₄ [titanium tetrachloride]", "r²SCAN+rVV10": -2.79, "rev-vdW-DF2": -2.26, "optB88-vdW": -2.26}, {"member": "TiI₄ [titanium tetraiodide]", "r²SCAN+rVV10": -3.57, "rev-vdW-DF2": -3.12, "optB88-vdW": -2.9}]}, {"quantity": "the energy of the fastest reaction's top on the full layer, from the reactants, in eV"}, {"quantity": "the whole precursor's adsorption energy on the layer with one molecule missing, in eV", "methods_and_checks": ["Plane-wave PAW DFT on slabs in the DFT code. Learned potentials proposed the structures, r²SCAN+rVV10 converged them, and any other method is a single point on those. Energies have no zero-point terms. Each member has the fastest of its searched reactions, by transition-state theory at 250 °C and 10 Pa, so the sort can change along the series. A product can fall back until its by-product leaves, or until a further step uses it up, which is assumed to take a second. An H atom that splits off an arriving molecule on a metal is assumed not to return. The layer is one packing in a small periodic cell, on an ideal slab, and a missing molecule repeats in every cell. A real layer has a range of gaps, and boundaries and dirt, and can spread aside to make room. A co-reactant can also change it, as by hydrolysing a silane's remaining ligands. So these numbers don't say whether a real film grows. No barrier in a layer has been checked against a measurement. Forty cases on layers were searched again, from another seed and with twice the effort. In r²SCAN+rVV10, 76 bound states moved by 0.06 eV on average (5% of the binding), and three were lower by 0.2 to 0.9 eV. 126 reactions' tops moved by 0.15 eV (13% of their mean distance from the gas's level): 12 were lower by 0.2 to 1.3 eV, and 14 higher by 0.2 to 1.0. So the fastest rate at 250 °C moved over a hundredfold on 17 of 75 faces. Both searches share their potentials and their rules for sites, and can miss the same path. These are calculated steps on ideal slabs, and no forecast of whether or where a film grows, even where the methods agree. A rule that we built on such steps called 22 of 50 published cases of selective deposition rightly (44%), where always saying “no selectivity” gets 25."], "members": [{"member": "Al(iBu)₃ [triisobutylaluminium]", "r²SCAN+rVV10": -2.39, "rev-vdW-DF2": -1.92, "optB88-vdW": -2.07}, {"member": "AlCl₃ [aluminium trichloride]", "r²SCAN+rVV10": -2.82, "rev-vdW-DF2": -2.47, "optB88-vdW": -2.48}, {"member": "AlH₃(NMe₃) [trihydrido(trimethylamine)aluminium]", "r²SCAN+rVV10": -4.31, "rev-vdW-DF2": -3.73, "optB88-vdW": -3.56}, {"member": "AlMe₂(OiPr) [isopropoxodimethylaluminium]", "r²SCAN+rVV10": -2.49, "rev-vdW-DF2": -2.04, "optB88-vdW": -2.08}, {"member": "AlMe₃ [trimethylaluminium]", "note": "No sound bound state of the whole precursor was found, but a pose reacted as DFT relaxed it."}, {"member": "CCTBA [dicobalt hexacarbonyl tert-butylacetylene]", "r²SCAN+rVV10": -7.54, "rev-vdW-DF2": -6.54, "optB88-vdW": -6.06}, {"member": "Co(CO)₃(NO) [tricarbonyl(nitrosyl)cobalt]", "r²SCAN+rVV10": -4.34, "rev-vdW-DF2": -3.82, "optB88-vdW": -3.78}, {"member": "Co(iPr-amd)₂ [bis(N,N'-diisopropylacetamidinato)cobalt]", "r²SCAN+rVV10": -2.66, "rev-vdW-DF2": -2.38, "optB88-vdW": -2.64}, {"member": "CoCp(CO)₂ [dicarbonyl(cyclopentadienyl)cobalt]", "r²SCAN+rVV10": -4.0, "rev-vdW-DF2": -3.48, "optB88-vdW": -3.3}, {"member": "CoCp₂ [bis(cyclopentadienyl)cobalt]", "r²SCAN+rVV10": -1.57, "rev-vdW-DF2": -1.31, "optB88-vdW": -1.25}, {"member": "Cu(hfac)₂ [bis(hexafluoroacetylacetonato)copper]", "r²SCAN+rVV10": -3.77, "rev-vdW-DF2": -3.22, "optB88-vdW": -3.46}, {"member": "Hf(MeCp)₂Me(OMe) [methoxo(methyl)bis(methylcyclopentadienyl)hafnium]", "r²SCAN+rVV10": -1.75, "rev-vdW-DF2": -1.39, "optB88-vdW": -1.38}, {"member": "Hf(MeCp)₂Me₂ [dimethylbis(methylcyclopentadienyl)hafnium]", "r²SCAN+rVV10": -2.28, "rev-vdW-DF2": -1.72, "optB88-vdW": -1.44}, {"member": "Hf(NEtMe)₄ [tetrakis(ethylmethylamido)hafnium]", "r²SCAN+rVV10": -3.12, "rev-vdW-DF2": -2.33, "optB88-vdW": -2.41}, {"member": "Hf(NMe₂)₄ [tetrakis(dimethylamido)hafnium]", "r²SCAN+rVV10": -3.08, "rev-vdW-DF2": -2.32, "optB88-vdW": -2.35}, {"member": "Hf(OiPr)₄ [tetraisopropoxohafnium]", "r²SCAN+rVV10": -2.79, "rev-vdW-DF2": -2.09, "optB88-vdW": -2.39}, {"member": "HfCl₄ [hafnium tetrachloride]", "r²SCAN+rVV10": -3.45, "rev-vdW-DF2": -2.94, "optB88-vdW": -2.9}, {"member": "HfCp(NMe₂)₃ [(cyclopentadienyl)tris(dimethylamido)hafnium]", "r²SCAN+rVV10": -2.56, "rev-vdW-DF2": -1.83, "optB88-vdW": -1.83}, {"member": "HfCp(OMe)₃ [(cyclopentadienyl)trimethoxohafnium]", "r²SCAN+rVV10": -1.94, "rev-vdW-DF2": -1.37, "optB88-vdW": -1.54}, {"member": "HfCpCl₃ [trichloro(cyclopentadienyl)hafnium]", "r²SCAN+rVV10": -2.68, "rev-vdW-DF2": -2.19, "optB88-vdW": -2.17}, {"member": "HfCp₂Cl₂ [dichlorobis(cyclopentadienyl)hafnium]", "r²SCAN+rVV10": -1.68, "rev-vdW-DF2": -1.3, "optB88-vdW": -1.39}, {"member": "HfCp₂Me₂ [bis(cyclopentadienyl)dimethylhafnium]", "r²SCAN+rVV10": -1.62, "rev-vdW-DF2": -1.32, "optB88-vdW": -1.26}, {"member": "HfI₄ [hafnium tetraiodide]", "r²SCAN+rVV10": -5.26, "rev-vdW-DF2": -4.62, "optB88-vdW": -4.43}, {"member": "MoCl₅ [molybdenum pentachloride]", "r²SCAN+rVV10": -6.19, "rev-vdW-DF2": -5.45, "optB88-vdW": -5.38}, {"member": "MoO₂Cl₂ [dichlorodioxomolybdenum]", "r²SCAN+rVV10": -3.11, "rev-vdW-DF2": -2.61, "optB88-vdW": -2.6}, {"member": "NiCp₂ [bis(cyclopentadienyl)nickel]", "r²SCAN+rVV10": -3.29, "rev-vdW-DF2": -3.22, "optB88-vdW": -2.97}, {"member": "Rh(acac)₃ [tris(acetylacetonato)rhodium]", "r²SCAN+rVV10": -1.89, "rev-vdW-DF2": -1.26, "optB88-vdW": -1.46}, {"member": "Ru(EtCp)(NC₄H₄) [(ethylcyclopentadienyl)(pyrrolyl)ruthenium]", "r²SCAN+rVV10": -3.64, "rev-vdW-DF2": -3.29, "optB88-vdW": -3.26}, {"member": "Ru(EtCp)(dmpd) [(2,4-dimethylpentadienyl)(ethylcyclopentadienyl)ruthenium]", "r²SCAN+rVV10": -1.43, "rev-vdW-DF2": -1.06, "optB88-vdW": -1.13}, {"member": "Ru(EtCp)₂ [bis(ethylcyclopentadienyl)ruthenium]", "r²SCAN+rVV10": -1.99, "rev-vdW-DF2": -1.62, "optB88-vdW": -1.64}, {"member": "Ru(PhEt)(Et-chd) [(1-ethyl-1,4-cyclohexadiene)(ethylbenzene)ruthenium]", "r²SCAN+rVV10": -3.04, "rev-vdW-DF2": -2.49, "optB88-vdW": -2.6}, {"member": "Ru(acac)₂(CO)₂ [bis(acetylacetonato)dicarbonylruthenium]", "r²SCAN+rVV10": -3.15, "rev-vdW-DF2": -2.5, "optB88-vdW": -2.62}, {"member": "Ru(acac)₃ [tris(acetylacetonato)ruthenium]", "r²SCAN+rVV10": -3.16, "rev-vdW-DF2": -2.55, "optB88-vdW": -2.72}, {"member": "Ru(chd)(CO)₃ [tricarbonyl(1,3-cyclohexadiene)ruthenium]", "r²SCAN+rVV10": -4.49, "rev-vdW-DF2": -3.84, "optB88-vdW": -3.6}, {"member": "Ru(cymene)(chd) [(1,3-cyclohexadiene)(p-cymene)ruthenium]", "r²SCAN+rVV10": -2.71, "rev-vdW-DF2": -2.13, "optB88-vdW": -2.13}, {"member": "Ru(dmbd)(CO)₃ [tricarbonyl(2,3-dimethylbutadiene)ruthenium]", "r²SCAN+rVV10": -4.36, "rev-vdW-DF2": -3.71, "optB88-vdW": -3.51}, {"member": "Ru(dmpd)₂ [bis(2,4-dimethylpentadienyl)ruthenium]", "r²SCAN+rVV10": -2.68, "rev-vdW-DF2": -2.02, "optB88-vdW": -1.82}, {"member": "Ru(tmm)(CO)₃ [tricarbonyl(trimethylenemethane)ruthenium]", "r²SCAN+rVV10": -4.12, "rev-vdW-DF2": -3.48, "optB88-vdW": -3.31}, {"member": "RuCpEt(CO)₂ [dicarbonyl(cyclopentadienyl)(ethyl)ruthenium]", "r²SCAN+rVV10": -3.2, "rev-vdW-DF2": -2.71, "optB88-vdW": -2.66}, {"member": "RuCp₂ [bis(cyclopentadienyl)ruthenium]", "r²SCAN+rVV10": -2.4, "rev-vdW-DF2": -2.05, "optB88-vdW": -1.96}, {"member": "RuO₄ [ruthenium tetroxide]", "r²SCAN+rVV10": -4.7, "rev-vdW-DF2": -4.11, "optB88-vdW": -4.22}, {"member": "Si(NCO)₄ [tetrakis(isocyanato)silane]", "r²SCAN+rVV10": -3.26, "rev-vdW-DF2": -2.93, "optB88-vdW": -2.92}, {"member": "Si(OH)(OtBu)₃ [tris(tert-butoxy)(hydroxy)silane]", "r²SCAN+rVV10": -1.89, "rev-vdW-DF2": -1.51, "optB88-vdW": -1.83}, {"member": "SiH(NMe₂)₃ [tris(dimethylamino)silane]", "r²SCAN+rVV10": -1.41, "rev-vdW-DF2": -1.09, "optB88-vdW": -1.29}, {"member": "SiH₂(NEt₂)₂ [bis(diethylamino)silane]", "note": "No sound bound state of the whole precursor was found, but a pose reacted as DFT relaxed it."}, {"member": "SiH₃(NiPr₂) [(diisopropylamino)silane]", "r²SCAN+rVV10": -3.83, "rev-vdW-DF2": -3.27, "optB88-vdW": -3.11}, {"member": "Ta(NMe₂)₅ [pentakis(dimethylamido)tantalum]", "r²SCAN+rVV10": -1.39, "rev-vdW-DF2": -1.07, "optB88-vdW": -1.37}, {"member": "Ta(NtBu)(NMe₂)₃ [(tert-butylimido)tris(dimethylamido)tantalum]", "r²SCAN+rVV10": -3.08, "rev-vdW-DF2": -2.26, "optB88-vdW": -2.29}, {"member": "TaCl₅ [tantalum pentachloride]", "r²SCAN+rVV10": -4.21, "rev-vdW-DF2": -3.56, "optB88-vdW": -3.51}, {"member": "Ti(NMe₂)₄ [tetrakis(dimethylamido)titanium]", "r²SCAN+rVV10": -2.81, "rev-vdW-DF2": -2.1, "optB88-vdW": -2.14}, {"member": "TiBr₄ [titanium tetrabromide]", "note": "The full layer's own pose binds less well without the missing molecule.", "r²SCAN+rVV10": -1.4, "rev-vdW-DF2": -1.14, "optB88-vdW": -1.26}, {"member": "TiCl₄ [titanium tetrachloride]", "r²SCAN+rVV10": -3.43, "rev-vdW-DF2": -2.9, "optB88-vdW": -2.93}, {"member": "TiI₄ [titanium tetraiodide]", "note": "No sound bound state of the whole precursor was found, but a pose reacted as DFT relaxed it."}]}, {"quantity": "the energy of the fastest reaction's top on the layer with one molecule missing, from the reactants, in eV"}]}